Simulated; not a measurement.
{"subject": "Diffusion of Si along the Σ11 (332)[1-10] symmetric tilt boundary of W (bcc)", "series": ["Solutes and the host's own atoms diffusing along the Σ11 (332)[1-10] symmetric tilt boundary of W (bcc), in which the moving element changes", "Diffusion of Si along grain boundaries of W (bcc), in which the boundary changes", "Diffusion of Si along the Σ11 (332)[1-10] symmetric tilt boundary of metals, in which the host changes"], "method": "Plane-wave PAW r²SCAN, at a cutoff of 330 eV, with no spin–orbit coupling, zero-point energy, tunnelling or entropy. The periodic cell has 152 sites and one defect, 10.4 Å from its images. Its size is fixed, as are the atoms at its second boundary, 13.1 Å away. The perfect crystal's cell has 128 sites, and meshes that are about as dense. A learned potential proposed the defect's forms and the hops between them, some of several atoms at once, within about 4.5 Å of the boundary. An optimiser of ours then relaxed on r²SCAN's forces the forms that might be lowest, and the forms and saddles of the lowest routes, aiming at 0.03 eV/Å, on 4 k-points and with a Gaussian smearing of 0.25 eV. Those runs had no spin. It passed by those of the host's hops that the potential, corrected by the case's DFT results, put about 0.3 eV or more under their route's top. For some lesser hop it found only a path that stays under the route's top, and no saddle. Hops in which atoms pass from site to site in a ring round the cell were left out. Each relaxed hop was traced from end to end, in steps that move no atom by more than about 1 Å, so a short one may have no points but its ends and its top. No frequencies were calculated. Each energy is a single point on 21 k-points, with a search for lower electronic states, extrapolated from a smearing of 0.15 eV. There the program solves a few k-points and interpolates to the rest, and the search's trials take a coarser mesh. The other methods are such single points on r²SCAN's deciding structures, on 21 k-points, scaled to their own volume of W: PBEsol (330 eV, lengths × 0.9952) and RPBE (330 eV, lengths × 1.0091). Lengths, charges and moments are r²SCAN's. A route is a chain of hops that carries Si on without end, at least partly along the named direction, and its migration barrier is its highest point over that defect's lowest form. A guest and its vacancy or extra atom travel together, within about half the cell's width, so routes on which they part are left out. Each activation energy counts from the lowest state in its own cell, so where the boundary binds the mover it can have a higher one than the crystal and still carry more. An activation energy adds the cost of forming that defect from the lowest state of Si in the same cell, with the host's atoms taken from or given to the perfect crystal.", "known_errors": "In random cases without a gap, a second search, twice as hard and on another potential, changed the easiest direction's value by 0.03 eV on average (2% of the mean value), and by over 0.1 eV in 4 of 32, and the other direction's by 0.02 eV on average (1% of the mean value), and by over 0.1 eV in 3 of 32. In tests, mostly of metals' grain boundaries, a new search in a cell of about twice the area changed the easiest direction's value by 0.15 eV on average (8% of the mean value), and by over 0.1 eV in 7 of 12, and the other direction's by 0.13 eV on average (6% of the mean value), and by over 0.1 eV in 3 of 11. One ordered boundary or interface at 0 K isn't a real one, which is more disordered and has many routes.", "lab_check": "This sort missed its lab check, of activation energies in metals. Differences between guests in one metal were off by 0.41 eV, or 148% of their measured size. Differences between metals' self-diffusion were off by 0.50 eV, or 54% of their measured size. Most guests' measurements are of the triple product, which includes segregation, and were compared with the route's top over the guest in the perfect crystal. The median of three of our higher-energy boundaries stood for a polycrystal. Each was taken in its easiest direction, though a real polycrystal needs the harder ones too.", "clean_boundary": {"method": "r²SCAN", "crystal": "bcc", "sigma": 11, "disorientation_deg": 50.48, "energy_J_m2": 2.578, "excess_volume_A": 0.26, "work_of_separation_J_m2": 5.22, "roomiest_hole_radius_A": 2.06, "roomiest_hole_radius_in_the_bulk_A": 1.77, "repeat_in_coincidence_cells": 1, "found_by": "A search of 6,143 trials on interatomic potentials, ranked by the learned PET-MAD, varied the grains' slide, the boundary's number of atoms and its repeat, at the crystal's composition. r²SCAN relaxed the lowest candidates, and this is the lowest of those that ended soundly, or the simplest that ties with it. Another form lies within 3% of its energy."}, "in_the_perfect_crystal": [{"defect": "Si on a site", "searched": {"PET-MAD": {"starts": 5, "forms": 1}, "r²SCAN": {"forms": 1}}, "forms": [{"form": "A", "Si": {"neighbours_A": {"W": [2.75, 2.75, 2.75, 2.75, 2.75, 2.75, 2.75, 2.75, 3.14, 3.14, 3.14, 3.14, 3.14, 3.14]}, "next_atom_beyond_those_A": 4.48, "Voronoi_volume_A3": 15.9, "from_the_nearest_W_site_A": 0.0, "Bader_charge_e": -0.4}, "over_the_lowest_form_eV": {"r²SCAN": 0.0}}], "lowest_form_over_the_lowest_state_of_Si_here_eV": {"r²SCAN": 0.0, "PBEsol": 0.0, "RPBE": 0.0}}, {"defect": "Si in place of W, with one W vacancy", "searched": {"PET-MAD": {"starts": 25, "forms": 5, "paths": 8}, "r²SCAN": {"forms": 2, "paths": 2}}, "forms": [{"form": "A", "Si": {"neighbours_A": {"W": [2.7, 2.7, 2.7, 2.8, 2.8, 2.8, 2.91, 3.01, 3.01, 3.01, 3.26, 3.26, 3.26]}, "next_atom_beyond_those_A": 4.3, "Voronoi_volume_A3": 17.7, "from_the_nearest_W_site_A": 0.19, "Bader_charge_e": -0.38}, "emptiest_W_site_before_it_was_emptied": {"neighbours_A": {"W": [2.74, 2.74, 2.74, 2.74, 2.74, 2.74, 2.74, 2.74, 3.17, 3.17, 3.17, 3.17, 3.17, 3.17]}, "next_atom_beyond_those_A": 4.48, "Voronoi_volume_A3": 15.9}, "nearest_atom_to_that_site_now_A": 2.56, "Si_to_that_A": 2.56, "over_the_lowest_form_eV": {"r²SCAN": 0.0}}, {"form": "B", "Si": {"neighbours_A": {"W": [2.72, 2.72, 2.72, 2.72, 2.77, 2.77, 2.77, 2.77, 3.13, 3.13, 3.13, 3.13, 3.18]}, "next_atom_beyond_those_A": 4.43, "Voronoi_volume_A3": 16.1, "from_the_nearest_W_site_A": 0.04, "Bader_charge_e": -0.48}, "emptiest_W_site_before_it_was_emptied": {"neighbours_A": {"W": [2.74, 2.74, 2.74, 2.74, 2.74, 2.74, 2.74, 2.74, 3.17, 3.17, 3.17, 3.17, 3.17, 3.17]}, "next_atom_beyond_those_A": 4.48, "Voronoi_volume_A3": 15.9}, "nearest_atom_to_that_site_now_A": 2.71, "Si_to_that_A": 3.13, "over_the_lowest_form_eV": {"r²SCAN": 0.31}}], "lowest_form_over_the_lowest_state_of_Si_here_eV": {"r²SCAN": 3.23, "PBEsol": 3.13, "RPBE": 2.9}, "main_hops": [{"hop": 1, "between_forms": ["A", "A"], "atoms_that_move_A": [["Si", 2.37]], "Si_at_the_top": {"neighbours_A": {"W": [2.62, 2.62, 2.62, 2.62, 2.62, 2.62]}, "next_atom_beyond_those_A": 3.43, "Voronoi_volume_A3": 19.1, "Bader_charge_e": -0.27}, "top_over_its_two_ends_eV": {"r²SCAN": [0.36, 0.36]}, "top_over_the_lowest_form_eV": {"r²SCAN": 0.36}}, {"hop": 2, "between_forms": ["A", "B"], "atoms_that_move_A": [["W", 2.68]], "W_at_the_top": {"neighbours_A": {"W": [2.64, 2.64, 2.7, 2.72, 2.72], "Si": [2.65]}, "next_atom_beyond_those_A": 3.22, "Voronoi_volume_A3": 19.4, "Bader_charge_e": 0.14}, "top_over_its_two_ends_eV": {"r²SCAN": [2.02, 1.71]}, "top_over_the_lowest_form_eV": {"r²SCAN": 2.02}}], "lowest_route_in_any_direction": {"hops_in_a_repeat": 5, "repeat_A": 2.74, "highest_hop": 2, "migration_barrier_eV": {"r²SCAN": 2.02, "PBEsol": 1.84, "RPBE": 1.79}}}, {"defect": "Si as an interstitial, or on a site beside an interstitial W atom", "not_calculated": "The learned potential put this defect's forms, and any routes that it found, over 1 eV above another's."}], "at_the_boundary": [{"defect": "Si on a site", "searched": {"PET-MAD": {"starts": 22, "forms": 6}, "r²SCAN": {"forms": 1}}, "forms": [{"form": "A", "Si": {"height_A": 0.67, "neighbours_A": {"W": [2.52, 2.57, 2.58, 2.68, 2.68, 2.73, 2.8, 2.81, 3.01, 3.07]}, "next_atom_beyond_those_A": 3.2, "Voronoi_volume_A3": 15.2, "from_the_nearest_W_site_A": 0.26, "Bader_charge_e": -0.54}, "over_the_lowest_form_eV": {"r²SCAN": 0.0}}], "lowest_form_over_the_lowest_state_of_Si_here_eV": {"r²SCAN": 0.0, "PBEsol": 0.0, "RPBE": 0.0}}, {"defect": "Si in place of W, with one W vacancy", "searched": {"PET-MAD": {"starts": 232, "forms": 224, "paths": 525}, "r²SCAN": {"forms": 16, "paths": 15, "further_tops_looked_at": 6}}, "forms": [{"form": "A", "Si": {"height_A": 0.68, "neighbours_A": {"W": [2.48, 2.53, 2.55, 2.66, 2.69, 2.73, 2.81, 2.81, 2.99, 3.05, 3.21]}, "next_atom_beyond_those_A": 4.17, "Voronoi_volume_A3": 15.2, "from_the_nearest_W_site_A": 0.25, "Bader_charge_e": -0.6}, "emptiest_W_site_before_it_was_emptied": {"height_A": 0.64, "neighbours_A": {"W": [2.57, 2.6, 2.67, 2.68, 2.7, 2.88, 2.93, 2.93, 3.02, 3.08, 3.14, 3.18]}, "next_atom_beyond_those_A": 4.06, "Voronoi_volume_A3": 16.1}, "nearest_atom_to_that_site_now_A": 2.26, "Si_to_that_A": 3.15, "over_the_lowest_form_eV": {"r²SCAN": 0.0}}, {"form": "B", "Si": {"height_A": 0.68, "neighbours_A": {"W": [2.48, 2.54, 2.59, 2.68, 2.72, 2.78, 2.83, 2.94, 3.02, 3.02, 3.18]}, "next_atom_beyond_those_A": 4.1, "Voronoi_volume_A3": 15.6, "from_the_nearest_W_site_A": 0.09, "Bader_charge_e": -0.61}, "emptiest_W_site_before_it_was_emptied": {"height_A": 0.64, "neighbours_A": {"W": [2.57, 2.6, 2.67, 2.68, 2.7, 2.88, 2.93, 2.93, 3.02, 3.08, 3.14, 3.18]}, "next_atom_beyond_those_A": 4.06, "Voronoi_volume_A3": 16.1}, "nearest_atom_to_that_site_now_A": 2.35, "Si_to_that_A": 2.88, "over_the_lowest_form_eV": {"r²SCAN": 0.38}}, {"form": "C", "Si": {"height_A": 0.67, "neighbours_A": {"W": [2.49, 2.56, 2.56, 2.69, 2.71, 2.72, 2.8, 2.82, 2.98, 3.08]}, "next_atom_beyond_those_A": 3.18, "Voronoi_volume_A3": 15.1, "from_the_nearest_W_site_A": 0.23, "Bader_charge_e": -0.51}, "emptiest_W_site_before_it_was_emptied": {"height_A": 0.64, "neighbours_A": {"W": [2.57, 2.6, 2.67, 2.68, 2.7, 2.88, 2.93, 2.93, 3.02, 3.08, 3.14, 3.18]}, "next_atom_beyond_those_A": 4.06, "Voronoi_volume_A3": 16.1}, "nearest_atom_to_that_site_now_A": 2.31, "Si_to_that_A": 5.13, "over_the_lowest_form_eV": {"r²SCAN": 0.72}}, {"form": "D", "Si": {"height_A": 0.67, "neighbours_A": {"W": [2.52, 2.58, 2.61, 2.74, 2.75, 2.75, 2.9, 2.94, 2.97, 3.18, 3.25]}, "next_atom_beyond_those_A": 4.1, "Voronoi_volume_A3": 17.2, "from_the_nearest_W_site_A": 0.11, "Bader_charge_e": -0.52}, "emptiest_W_site_before_it_was_emptied": {"height_A": 1.0, "neighbours_A": {"W": [2.67, 2.68, 2.78, 2.79, 2.86, 2.87, 2.88]}, "next_atom_beyond_those_A": 3.18, "Voronoi_volume_A3": 18.1}, "nearest_atom_to_that_site_now_A": 2.42, "Si_to_that_A": 2.85, "over_the_lowest_form_eV": {"r²SCAN": 1.42}}, {"form": "E", "Si": {"height_A": 2.42, "neighbours_A": {"W": [2.68, 2.69, 2.74, 2.77, 2.77, 2.79, 2.81, 2.89, 3.06, 3.21, 3.24, 3.27, 3.43]}, "next_atom_beyond_those_A": 4.04, "Voronoi_volume_A3": 17.1, "from_the_nearest_W_site_A": 0.1, "Bader_charge_e": -0.47}, "emptiest_W_site_before_it_was_emptied": {"height_A": 0.64, "neighbours_A": {"W": [2.57, 2.6, 2.67, 2.68, 2.7, 2.88, 2.93, 2.93, 3.02, 3.08, 3.14, 3.18]}, "next_atom_beyond_those_A": 4.06, "Voronoi_volume_A3": 16.1}, "nearest_atom_to_that_site_now_A": 2.35, "Si_to_that_A": 3.0, "over_the_lowest_form_eV": {"r²SCAN": 1.47}}, {"form": "F", "Si": {"height_A": 0.67, "neighbours_A": {"W": [2.53, 2.55, 2.6, 2.68, 2.69, 2.7, 2.81, 2.87, 3.01, 3.16, 3.28]}, "next_atom_beyond_those_A": 4.23, "Voronoi_volume_A3": 16.0, "from_the_nearest_W_site_A": 0.25, "Bader_charge_e": -0.58}, "emptiest_W_site_before_it_was_emptied": {"height_A": 2.47, "neighbours_A": {"W": [2.72, 2.73, 2.74, 2.75, 2.76, 2.76, 2.79, 3.02, 3.08, 3.17, 3.2, 3.2, 3.24, 3.49]}, "next_atom_beyond_those_A": 4.06, "Voronoi_volume_A3": 16.9}, "nearest_atom_to_that_site_now_A": 2.68, "Si_to_that_A": 3.11, "over_the_lowest_form_eV": {"r²SCAN": 1.5}}, {"form": "G", "Si": {"height_A": 2.43, "neighbours_A": {"W": [2.69, 2.7, 2.71, 2.77, 2.79, 2.81, 2.86, 2.93, 3.05, 3.22, 3.24, 3.25, 3.45]}, "next_atom_beyond_those_A": 4.12, "Voronoi_volume_A3": 17.3, "from_the_nearest_W_site_A": 0.11, "Bader_charge_e": -0.48}, "emptiest_W_site_before_it_was_emptied": {"height_A": 0.64, "neighbours_A": {"W": [2.57, 2.6, 2.67, 2.68, 2.7, 2.88, 2.93, 2.93, 3.02, 3.08, 3.14, 3.18]}, "next_atom_beyond_those_A": 4.06, "Voronoi_volume_A3": 16.1}, "nearest_atom_to_that_site_now_A": 2.34, "Si_to_that_A": 3.01, "over_the_lowest_form_eV": {"r²SCAN": 1.56}}, {"form": "H", "Si": {"height_A": 2.51, "neighbours_A": {"W": [2.71, 2.72, 2.73, 2.73, 2.74, 2.75, 2.77, 2.94, 3.06, 3.18, 3.18, 3.32]}, "next_atom_beyond_those_A": 3.61, "Voronoi_volume_A3": 17.4, "from_the_nearest_W_site_A": 0.07, "Bader_charge_e": -0.47}, "emptiest_W_site_before_it_was_emptied": {"height_A": 1.0, "neighbours_A": {"W": [2.67, 2.68, 2.78, 2.79, 2.86, 2.87, 2.88]}, "next_atom_beyond_those_A": 3.18, "Voronoi_volume_A3": 18.1}, "nearest_atom_to_that_site_now_A": 2.4, "Si_to_that_A": 2.76, "over_the_lowest_form_eV": {"r²SCAN": 2.07}}], "lowest_form_over_the_lowest_state_of_Si_here_eV": {"r²SCAN": 1.36, "PBEsol": 1.38, "RPBE": 1.29}, "main_hops": [{"hop": 1, "between_forms": ["B", "A"], "atoms_that_move_A": [["Si", 3.1]], "Si_at_the_top": {"height_A": 0.05, "neighbours_A": {"W": [2.35, 2.4, 2.49, 2.61]}, "next_atom_beyond_those_A": 2.89, "Voronoi_volume_A3": 18.1, "Bader_charge_e": -0.33}, "top_over_its_two_ends_eV": {"r²SCAN": [1.36, 1.74]}, "top_over_the_lowest_form_eV": {"r²SCAN": 1.74}}, {"hop": 2, "between_forms": ["one that isn't listed", "one that isn't listed"], "atoms_that_move_A": [["W", 2.48]], "W_at_the_top": {"height_A": 1.4, "neighbours_A": {"W": [2.47, 2.61, 2.63, 2.72]}, "next_atom_beyond_those_A": 3.06, "Voronoi_volume_A3": 18.8, "Bader_charge_e": 0.14}, "top_over_the_lowest_form_eV": {"r²SCAN": 1.95}}, {"hop": 3, "between_forms": ["one that isn't listed", "one that isn't listed"], "atoms_that_move_A": [["W", 2.55]], "W_at_the_top": {"height_A": 1.37, "neighbours_A": {"W": [2.45, 2.6, 2.63, 2.67]}, "next_atom_beyond_those_A": 3.04, "Voronoi_volume_A3": 19.0, "Bader_charge_e": 0.09}, "top_over_the_lowest_form_eV": {"r²SCAN": 1.98}}, {"hop": 4, "between_forms": ["A", "one that isn't listed"], "atoms_that_move_A": [["W", 2.37]], "W_at_the_top": {"height_A": 0.7, "neighbours_A": {"W": [2.61, 2.63, 2.65, 2.75, 2.79, 2.94, 3.0, 3.19]}, "next_atom_beyond_those_A": 3.46, "Voronoi_volume_A3": 20.0, "Bader_charge_e": -0.0}, "top_over_the_lowest_form_eV": {"r²SCAN": 1.99}}, {"hop": 5, "between_forms": ["C", "D"], "atoms_that_move_A": [["W", 2.46]], "W_at_the_top": {"height_A": 0.68, "neighbours_A": {"W": [2.64, 2.66, 2.68, 2.76, 2.85, 2.87]}, "next_atom_beyond_those_A": 3.17, "Voronoi_volume_A3": 20.2, "Bader_charge_e": 0.06}, "top_over_its_two_ends_eV": {"r²SCAN": [1.27, 0.57]}, "top_over_the_lowest_form_eV": {"r²SCAN": 1.99}}, {"hop": 6, "between_forms": ["E", "F"], "atoms_that_move_A": [["Si", 3.04]], "Si_at_the_top": {"height_A": 1.0, "neighbours_A": {"W": [2.43, 2.47, 2.48, 2.54, 2.66]}, "next_atom_beyond_those_A": 3.16, "Voronoi_volume_A3": 19.2, "Bader_charge_e": -0.32}, "top_over_its_two_ends_eV": {"r²SCAN": [0.96, 0.93]}, "top_over_the_lowest_form_eV": {"r²SCAN": 2.43}}, {"hop": 7, "between_forms": ["H", "G"], "atoms_that_move_A": [["W", 2.37]], "W_at_the_top": {"height_A": 0.72, "neighbours_A": {"Si": [2.56], "W": [2.77, 2.77, 2.78, 2.79, 2.81, 2.99]}, "next_atom_beyond_those_A": 3.34, "Voronoi_volume_A3": 20.4, "Bader_charge_e": 0.15}, "top_over_its_two_ends_eV": {"r²SCAN": [0.42, 0.93]}, "top_over_the_lowest_form_eV": {"r²SCAN": 2.49}}], "lowest_route_along_[1-10]": {"hops_in_a_repeat": 12, "repeat_A": {"[1-10]": 4.48, "[11-3]": 0.0}, "highest_hop": 7, "migration_barrier_eV": {"r²SCAN": 2.49, "PBEsol": 2.33, "RPBE": 2.19}}, "lowest_route_along_[11-3]": {"hops_in_a_repeat": 18, "repeat_A": {"[1-10]": 0.0, "[11-3]": 5.26}, "highest_hop": 5, "migration_barrier_eV": {"r²SCAN": 1.99, "PBEsol": 1.93, "RPBE": 1.78}}}, {"defect": "Si as an interstitial, or on a site beside an interstitial W atom", "searched": {"PET-MAD": {"starts": 180, "forms": 82, "paths": 1036}, "r²SCAN": {"forms": 13, "paths": 8, "further_tops_looked_at": 25}}, "forms": [{"form": "A", "Si": {"height_A": 0.74, "neighbours_A": {"W": [2.29, 2.33, 2.45, 2.61, 2.67, 2.69, 2.7, 2.73, 2.79]}, "next_atom_beyond_those_A": 3.24, "Voronoi_volume_A3": 13.5, "from_the_nearest_W_site_A": 1.84, "Bader_charge_e": -0.18}, "host_atoms_well_off_their_sites": 1, "over_the_lowest_form_eV": {"r²SCAN": 0.0}}, {"form": "B", "Si": {"height_A": 0.73, "neighbours_A": {"W": [2.29, 2.32, 2.46, 2.63, 2.67, 2.67, 2.73, 2.74, 2.8]}, "next_atom_beyond_those_A": 3.22, "Voronoi_volume_A3": 13.5, "from_the_nearest_W_site_A": 1.82, "Bader_charge_e": -0.17}, "host_atoms_well_off_their_sites": 1, "over_the_lowest_form_eV": {"r²SCAN": 0.07}}, {"form": "C", "Si": {"height_A": 0.75, "neighbours_A": {"W": [2.29, 2.32, 2.46, 2.62, 2.68, 2.68, 2.73, 2.74, 2.79]}, "next_atom_beyond_those_A": 3.12, "Voronoi_volume_A3": 13.4, "from_the_nearest_W_site_A": 1.84, "Bader_charge_e": -0.18}, "host_atoms_well_off_their_sites": 1, "over_the_lowest_form_eV": {"r²SCAN": 0.07}}, {"form": "D", "Si": {"height_A": 0.6, "neighbours_A": {"W": [2.27, 2.32, 2.44, 2.61, 2.68, 2.7, 2.74, 2.75, 2.75]}, "next_atom_beyond_those_A": 3.17, "Voronoi_volume_A3": 13.4, "from_the_nearest_W_site_A": 1.68, "Bader_charge_e": -0.15}, "over_the_lowest_form_eV": {"r²SCAN": 0.14}}, {"form": "E", "Si": {"height_A": 0.65, "neighbours_A": {"W": [2.53, 2.53, 2.59, 2.61, 2.62, 2.64, 2.72, 2.85, 2.99, 3.16]}, "next_atom_beyond_those_A": 3.33, "Voronoi_volume_A3": 15.0, "from_the_nearest_W_site_A": 0.46, "Bader_charge_e": -0.55}, "W_atom_farthest_off_a_site": {"height_A": 0.67, "neighbours_A": {"W": [2.39, 2.41, 2.5, 2.65, 2.69, 2.75, 2.81, 2.83, 2.87]}, "next_atom_beyond_those_A": 3.34, "Voronoi_volume_A3": 14.6, "from_the_nearest_W_site_A": 1.82}, "Si_to_that_A": 4.46, "host_atoms_well_off_their_sites": 1, "over_the_lowest_form_eV": {"r²SCAN": 2.18}}, {"form": "F", "Si": {"height_A": 0.67, "neighbours_A": {"W": [2.58, 2.62, 2.62, 2.71, 2.76, 2.91, 2.95, 2.95, 2.98, 2.99, 3.02, 3.05, 3.24]}, "next_atom_beyond_those_A": 4.18, "Voronoi_volume_A3": 15.9, "from_the_nearest_W_site_A": 0.1, "Bader_charge_e": -0.44}, "W_atom_farthest_off_a_site": {"height_A": 0.66, "neighbours_A": {"W": [2.36, 2.37, 2.57, 2.69, 2.72, 2.77, 2.8, 2.8], "Si": [2.76]}, "next_atom_beyond_those_A": 3.2, "Voronoi_volume_A3": 14.4, "from_the_nearest_W_site_A": 1.75}, "Si_to_that_A": 2.76, "host_atoms_well_off_their_sites": 1, "over_the_lowest_form_eV": {"r²SCAN": 2.74}}, {"form": "G", "Si": {"height_A": 0.56, "neighbours_A": {"W": [2.53, 2.53, 2.6, 2.63, 2.63, 2.79, 2.8, 2.91, 2.94, 2.99, 3.15]}, "next_atom_beyond_those_A": 3.32, "Voronoi_volume_A3": 15.2, "from_the_nearest_W_site_A": 0.47, "Bader_charge_e": -0.47}, "W_atom_farthest_off_a_site": {"height_A": 1.41, "neighbours_A": {"W": [2.41, 2.41]}, "next_atom_beyond_those_A": 2.68, "Voronoi_volume_A3": 16.8, "from_the_nearest_W_site_A": 1.48}, "Si_to_that_A": 3.77, "host_atoms_well_off_their_sites": 4, "over_the_lowest_form_eV": {"r²SCAN": 3.34}}], "lowest_form_over_the_lowest_state_of_Si_here_eV": {"r²SCAN": 0.6, "PBEsol": 0.58, "RPBE": 0.5}, "main_hops": [{"hop": 1, "between_forms": ["B", "D"], "atoms_that_move_A": [["Si", 2.98], ["W", 0.95]], "Si_at_the_top": {"height_A": 0.1, "neighbours_A": {"W": [2.26, 2.33, 2.35, 2.49, 2.58, 2.62]}, "next_atom_beyond_those_A": 3.1, "Voronoi_volume_A3": 14.3, "Bader_charge_e": -0.09}, "top_over_its_two_ends_eV": {"r²SCAN": [2.2, 2.13]}, "top_over_the_lowest_form_eV": {"r²SCAN": 2.27}}, {"hop": 2, "between_forms": ["D", "E"], "atoms_that_move_A": [["Si", 2.45], ["W", 2.33], ["W", 2.02]], "Si_at_the_top": {"height_A": 0.53, "neighbours_A": {"W": [2.41, 2.47, 2.48, 2.5, 2.56, 2.63, 2.64]}, "next_atom_beyond_those_A": 3.02, "Voronoi_volume_A3": 14.7, "Bader_charge_e": -0.48}, "top_over_its_two_ends_eV": {"r²SCAN": [2.49, 0.45]}, "top_over_the_lowest_form_eV": {"r²SCAN": 2.63}}, {"hop": 3, "between_forms": ["G", "F"], "atoms_that_move_A": [["W", 1.79], ["W", 1.41], ["W", 1.25]], "W_at_the_top": {"height_A": 1.77, "neighbours_A": {"W": [2.42, 2.45, 2.66, 2.69, 2.73, 2.82, 2.87, 2.94]}, "next_atom_beyond_those_A": 3.22, "Voronoi_volume_A3": 16.2, "Bader_charge_e": -0.15}, "top_over_its_two_ends_eV": {"r²SCAN": [0.39, 1.0]}, "top_over_the_lowest_form_eV": {"r²SCAN": 3.74}}], "lowest_route_along_[1-10]": {"hops_in_a_repeat": 6, "repeat_A": {"[1-10]": 4.48, "[11-3]": 0.0}, "highest_hop": 3, "migration_barrier_eV": {"r²SCAN": 3.74, "PBEsol": 3.49, "RPBE": 3.44}}, "lowest_route_along_[11-3]": {"hops_in_a_repeat": 4, "repeat_A": {"[1-10]": 0.0, "[11-3]": 5.26}, "highest_hop": 1, "migration_barrier_eV": {"r²SCAN": 2.27, "PBEsol": 2.12, "RPBE": 2.03}}}], "result": {"in the perfect crystal": {"carried_in_r²SCAN_by": "Si in place of W, with one W vacancy", "activation_energy_eV": {"r²SCAN": 5.25, "PBEsol": 4.98, "RPBE": 4.69}}, "along [1-10]": {"carried_in_r²SCAN_by": "Si in place of W, with one W vacancy", "activation_energy_eV": {"r²SCAN": 3.85, "PBEsol": 3.71, "RPBE": 3.48}}, "along [11-3]": {"carried_in_r²SCAN_by": "Si as an interstitial, or on a site beside an interstitial W atom", "activation_energy_eV": {"r²SCAN": 2.87, "PBEsol": 2.7, "RPBE": 2.54}}, "segregation_energy_eV_negative_if_bound": {"r²SCAN": -1.35, "PBEsol": -1.09, "RPBE": -1.16}, "easiest_top_over_the_lowest_state_in_the_perfect_crystal_eV": {"r²SCAN": 1.52, "PBEsol": 1.61, "RPBE": 1.38}, "easiest_direction_less_the_perfect_crystal_eV": {"r²SCAN": -2.38, "PBEsol": -2.27, "RPBE": -2.15}, "agreement": "The methods agree on the sign. In r²SCAN, PBEsol and RPBE the activation energy is lower along the boundary. They span 0.23 eV, or 10% of the largest.", "with_the_segregation_energy_counted": {"about": "That difference plus the segregation energy is the change in the activation energy of the flux of Si, while it's dilute and in equilibrium with the perfect crystal. A strongly bound one soon fills its sites, and then gains less.", "easiest_direction_less_the_perfect_crystal_eV": {"r²SCAN": -3.73, "PBEsol": -3.36, "RPBE": -3.31}, "agreement": "The methods agree on the sign. In r²SCAN, PBEsol and RPBE that flux has a lower activation energy along the boundary. They span 0.42 eV, or 11% of the largest."}, "log10_rates": {"about": "The common logarithm of (kT/h) exp(−E/kT), per second, with that activation energy as E. The prefactor is assumed, and entropies and correlation are left out, so it may be off by a few powers of ten.", "at_100_C": {"easiest direction": {"r²SCAN": -25.9, "PBEsol": -23.6, "RPBE": -21.4, "spread": 4.5}, "perfect crystal": {"r²SCAN": -58.0, "PBEsol": -54.4, "RPBE": -50.5, "spread": 7.5}}, "at_400_C": {"easiest direction": {"r²SCAN": -8.3, "PBEsol": -7.1, "RPBE": -5.9, "spread": 2.4}, "perfect crystal": {"r²SCAN": -26.2, "PBEsol": -24.1, "RPBE": -22.0, "spread": 4.2}}}}, "structures": {"of": "Si as an interstitial, or on a site beside an interstitial W atom, at the boundary, relaxed in r²SCAN", "cell_A": [[8.9633, 5.2552, 0.0], [-8.9633, 5.2552, 0.0], [0.0, 0.0, 26.1958]], "boundary_at_z_A": 13.1, "symbols": "W W W W W W W W W W W W W W W W W W W W W W W W W W W W W W W W W W W W W W W W W W W W W W W W W W W W W W W W W W W W W W W W W W W W W W W W W W W W W W W W W W W W W W W W W W W W W W W W W W W W W W W W W W W W W W W W W W W W W W W W W W W W W W W W W W W W W W W W W W W W W W W W W W W W W W W W Si", "lowest_form_A": [[-4.38, 6.34, 0.64], [-2.14, 10.18, 1.0], [-4.33, 8.73, 1.9], [-0.15, 6.1, 24.29], [-2.34, 7.55, 25.2], [-0.1, 8.97, 25.56], [0.1, 1.09, 0.64], [2.34, 4.92, 1.0], [0.15, 3.47, 1.9], [4.33, 0.84, 24.29], [2.14, 2.29, 25.2], [4.38, 3.71, 25.56], [0.1, 6.34, 0.64], [2.34, 10.18, 1.0], [0.15, 8.73, 1.9], [4.33, 6.1, 24.29], [2.14, 7.55, 25.2], [4.38, 8.97, 25.56], [4.59, 6.34, 0.64], [6.82, 10.18, 1.0], [4.64, 8.73, 1.9], [8.81, 6.1, 24.29], [6.62, 7.55, 25.2], [8.86, 8.97, 25.56], [-2.1, 7.28, 2.45], [-4.35, 5.84, 3.18], [-2.11, 9.66, 3.81], [-4.35, 8.24, 4.52], [-2.12, 6.79, 5.18], [-4.35, 5.36, 5.84], [-2.13, 9.18, 6.52], [-4.36, 7.75, 7.19], [-2.13, 6.3, 7.9], [-4.37, 10.12, 8.54], [-2.13, 8.69, 9.28], [-4.36, 7.27, 9.88], [-2.19, 5.8, 10.68], [-4.4, 9.6, 11.16], [-2.34, 8.08, 12.75], [-4.6, 6.69, 12.43], [-0.07, 9.48, 13.7], [-2.36, 5.62, 14.18], [-0.11, 7.08, 14.97], [-2.32, 8.51, 15.6], [-0.13, 9.94, 16.35], [-2.35, 6.11, 16.96], [-0.12, 7.54, 17.66], [-2.36, 8.98, 18.33], [-0.13, 10.4, 19.01], [-2.37, 6.58, 19.68], [-0.13, 8.01, 20.35], [-2.37, 9.44, 21.03], [-0.14, 5.63, 21.67], [-2.38, 7.05, 22.39], [-0.13, 8.48, 23.02], [-2.38, 9.92, 23.74], [2.38, 2.03, 2.45], [0.12, 0.59, 3.18], [2.38, 4.41, 3.8], [0.12, 2.98, 4.52], [2.36, 1.54, 5.13], [0.12, 0.1, 5.84], [2.36, 3.94, 6.52], [0.1, 2.49, 7.18], [2.35, 1.08, 7.76], [0.1, 4.86, 8.53], [2.34, 3.46, 9.21], [0.06, 2.0, 9.85], [2.33, 0.65, 10.25], [0.08, 4.32, 11.14], [2.27, 2.99, 12.05], [0.12, 1.47, 12.43], [4.41, 4.19, 13.74], [2.14, 0.47, 14.57], [4.41, 1.83, 15.02], [2.13, 3.25, 15.62], [4.38, 4.68, 16.33], [2.12, 0.87, 17.08], [4.38, 2.3, 17.68], [2.12, 3.72, 18.34], [4.36, 5.15, 19.0], [2.11, 1.34, 19.71], [4.35, 2.76, 20.36], [2.11, 4.2, 21.03], [4.35, 0.37, 21.68], [2.1, 1.8, 22.4], [4.35, 3.23, 23.02], [2.1, 4.66, 23.74], [2.38, 7.28, 2.45], [0.12, 5.84, 3.18], [2.38, 9.66, 3.8], [0.13, 8.23, 4.52], [2.36, 6.79, 5.17], [0.12, 5.36, 5.85], [2.36, 9.17, 6.51], [0.11, 7.73, 7.19], [2.36, 6.3, 7.87], [0.09, 10.12, 8.49], [2.35, 8.68, 9.18], [0.12, 7.23, 9.83], [2.32, 5.83, 10.68], [0.09, 9.54, 11.09], [2.18, 7.9, 12.92], [-0.09, 6.69, 12.37], [4.36, 9.43, 13.76], [2.15, 5.57, 14.2], [4.38, 7.06, 15.03], [2.12, 8.47, 15.67], [4.38, 9.93, 16.36], [2.12, 6.1, 16.97], [4.36, 7.54, 17.67], [2.12, 8.97, 18.35], [4.37, 10.4, 19.01], [2.11, 6.58, 19.68], [4.35, 8.01, 20.35], [2.11, 9.44, 21.04], [4.35, 5.63, 21.67], [2.1, 7.05, 22.39], [4.35, 8.48, 23.02], [2.1, 9.92, 23.74], [6.86, 7.28, 2.46], [4.61, 5.84, 3.18], [6.86, 9.66, 3.81], [4.61, 8.23, 4.52], [6.84, 6.79, 5.17], [4.61, 5.36, 5.85], [6.84, 9.18, 6.53], [4.6, 7.73, 7.2], [6.82, 6.3, 7.89], [4.6, 10.12, 8.5], [6.8, 8.68, 9.26], [4.57, 7.24, 9.87], [6.82, 5.77, 10.66], [4.54, 9.56, 11.14], [6.79, 8.14, 12.11], [4.53, 6.7, 12.45], [8.86, 9.46, 13.72], [6.64, 5.68, 14.19], [8.83, 7.1, 15.01], [6.59, 8.51, 15.59], [8.84, 9.94, 16.31], [6.61, 6.11, 16.97], [8.83, 7.55, 17.68], [6.6, 8.98, 18.33], [8.84, 10.41, 19.0], [6.59, 6.58, 19.68], [8.83, 8.02, 20.36], [6.59, 9.45, 21.03], [8.82, 5.63, 21.68], [6.58, 7.05, 22.39], [8.83, 8.48, 23.02], [6.58, 9.92, 23.74], [2.25, -0.24, 12.35]], "top_of_the_easiest_route_A": [[-4.38, 6.34, 0.64], [-2.14, 10.18, 1.0], [-4.33, 8.73, 1.9], [-0.15, 6.1, 24.29], [-2.34, 7.55, 25.2], [-0.1, 8.97, 25.56], [0.1, 1.09, 0.64], [2.34, 4.92, 1.0], [0.15, 3.47, 1.9], [4.33, 0.84, 24.29], [2.14, 2.29, 25.2], [4.38, 3.71, 25.56], [0.1, 6.34, 0.64], [2.34, 10.18, 1.0], [0.15, 8.73, 1.9], [4.33, 6.1, 24.29], [2.14, 7.55, 25.2], [4.38, 8.97, 25.56], [4.59, 6.34, 0.64], [6.82, 10.18, 1.0], [4.64, 8.73, 1.9], [8.81, 6.1, 24.29], [6.62, 7.55, 25.2], [8.86, 8.97, 25.56], [-2.09, 7.31, 2.46], [-4.33, 5.88, 3.18], [-2.08, 9.71, 3.81], [-4.31, 8.3, 4.52], [-2.07, 6.87, 5.16], [-4.3, 5.44, 5.85], [-2.06, 9.28, 6.52], [-4.29, 7.86, 7.18], [-2.06, 6.43, 7.86], [-4.29, 10.27, 8.52], [-2.03, 8.85, 9.21], [-4.28, 7.44, 9.83], [-2.03, 5.96, 10.54], [-4.23, 9.85, 11.18], [-2.02, 8.42, 11.94], [-4.06, 6.97, 12.4], [-0.2, 9.32, 13.73], [-2.39, 5.47, 14.12], [-0.22, 6.9, 15.05], [-2.46, 8.36, 15.57], [-0.26, 9.78, 16.38], [-2.44, 5.98, 16.96], [-0.21, 7.41, 17.68], [-2.45, 8.85, 18.32], [-0.2, 10.3, 19.01], [-2.43, 6.49, 19.67], [-0.19, 7.93, 20.35], [-2.42, 9.38, 21.03], [-0.17, 5.57, 21.67], [-2.41, 7.0, 22.39], [-0.16, 8.45, 23.01], [-2.4, 9.89, 23.74], [2.4, 2.05, 2.46], [0.15, 0.62, 3.18], [2.4, 4.46, 3.8], [0.17, 3.04, 4.52], [2.41, 1.61, 5.16], [0.18, 0.19, 5.85], [2.42, 4.03, 6.51], [0.18, 2.6, 7.2], [2.43, 1.17, 7.86], [0.18, 5.0, 8.51], [2.43, 3.6, 9.18], [0.19, 2.16, 9.88], [2.48, 0.75, 10.52], [0.13, 4.58, 11.17], [2.37, 3.46, 11.83], [0.24, 1.63, 12.49], [4.32, 4.07, 13.71], [1.92, -0.02, 14.55], [4.28, 1.61, 15.06], [2.04, 3.08, 15.55], [4.29, 4.53, 16.31], [2.02, 0.72, 17.05], [4.28, 2.16, 17.67], [2.05, 3.6, 18.31], [4.29, 5.04, 18.99], [2.05, 1.24, 19.69], [4.3, 2.68, 20.35], [2.07, 4.12, 21.02], [4.31, 0.31, 21.68], [2.07, 1.75, 22.39], [4.33, 3.2, 23.01], [2.09, 4.64, 23.74], [2.4, 7.31, 2.46], [0.15, 5.88, 3.18], [2.4, 9.71, 3.81], [0.17, 8.3, 4.53], [2.41, 6.87, 5.17], [0.18, 5.44, 5.84], [2.42, 9.28, 6.52], [0.19, 7.86, 7.2], [2.42, 6.44, 7.86], [0.2, 10.26, 8.52], [2.44, 8.84, 9.24], [0.18, 7.41, 9.87], [2.43, 6.02, 10.57], [0.22, 9.81, 11.18], [2.37, 8.37, 12.03], [0.15, 6.91, 12.47], [4.3, 9.38, 13.75], [2.09, 5.51, 14.13], [4.27, 6.91, 15.05], [2.02, 8.24, 15.68], [4.29, 9.77, 16.36], [2.04, 5.94, 16.97], [4.29, 7.41, 17.68], [2.04, 8.84, 18.35], [4.3, 10.3, 19.01], [2.05, 6.48, 19.68], [4.3, 7.93, 20.35], [2.07, 9.37, 21.04], [4.31, 5.57, 21.67], [2.07, 7.0, 22.39], [4.33, 8.45, 23.01], [2.09, 9.89, 23.74], [6.88, 7.31, 2.46], [4.64, 5.88, 3.18], [6.89, 9.71, 3.81], [4.65, 8.3, 4.53], [6.89, 6.87, 5.17], [4.66, 5.45, 5.84], [6.9, 9.28, 6.52], [4.67, 7.85, 7.2], [6.91, 6.43, 7.88], [4.68, 10.25, 8.52], [6.91, 8.82, 9.24], [4.67, 7.41, 9.89], [6.95, 5.99, 10.61], [4.69, 9.81, 11.21], [6.84, 8.32, 12.06], [4.62, 6.93, 12.48], [8.85, 9.37, 13.71], [6.54, 5.5, 14.1], [8.71, 6.91, 15.05], [6.52, 8.37, 15.56], [8.77, 9.79, 16.31], [6.51, 5.98, 16.96], [8.76, 7.42, 17.67], [6.53, 8.86, 18.32], [8.77, 10.3, 18.99], [6.54, 6.49, 19.67], [8.78, 7.94, 20.35], [6.55, 9.38, 21.03], [8.79, 5.57, 21.68], [6.56, 7.0, 22.39], [8.81, 8.45, 23.01], [6.57, 9.89, 23.74], [2.67, 1.44, 13.0]]}, "run_times": ["search for forms and paths on the learned potential PET-MAD, 20 runs (127 to 153 atoms): 2 to 1,480 s each on 8 vCPUs (AMD EPYC, Intel Xeon).", "search for forms and paths on the learned potential PET-MAD, 2 runs (151 to 153 atoms): 1,856 to 3,794 s each on 16 vCPUs (AMD EPYC, Intel Xeon).", "force constants on the learned potential PET-MAD, from which DFT's optimiser starts, 18 runs (151 to 153 atoms): 35 to 286 s each on 8 vCPUs (AMD EPYC, Intel Xeon).", "r²SCAN relaxations of forms, paths and saddles in the DFT code, 21 runs (151 to 153 atoms): 15 to 214 s each on one H100.", "r²SCAN single point, with a search for lower electronic states, in the DFT code, 31 runs (127 to 153 atoms): 30 to 60 s each on one H100.", "PBEsol stresses of the perfect crystal, for its lattice, in the DFT code (1 atoms): 4 s on 16 vCPUs (AMD EPYC).", "PBEsol single point, with a search for lower electronic states, in the DFT code, 3 runs (128 to 152 atoms): 88 to 407 s each on 16 vCPUs (AMD EPYC, AMD EPYC 9R45).", "RPBE stresses of the perfect crystal, for its lattice, in the DFT code (1 atoms): 5 s on 16 vCPUs (AMD EPYC).", "RPBE single point, with a search for lower electronic states, in the DFT code, 3 runs (128 to 152 atoms): 81 to 734 s each on 16 vCPUs (AMD EPYC, AMD EPYC 9755, Intel Xeon 6975P-C).", "PBEsol single point, with a search for lower electronic states, in the DFT code, 11 runs (127 to 153 atoms): 13 to 45 s each on one H100.", "RPBE single point, with a search for lower electronic states, in the DFT code, 11 runs (127 to 153 atoms): 16 to 30 s each on one H100.", "r²SCAN single point, with a search for lower electronic states, in the DFT code, 2 runs (128 to 152 atoms): 241 to 797 s each on 16 vCPUs (AMD EPYC).", "r²SCAN relaxations of forms, paths and saddles in the DFT code, 5 runs (127 to 128 atoms): 395 to 624 s each on 8 vCPUs (Intel Xeon)."]}